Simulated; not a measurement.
{"film": "amorphous In–Ga–Zn oxide (In:Ga:Zn = 4:1:1)", "defect": "one added F", "series": "Added F atoms in amorphous In–Ga–Zn oxide (In:Ga:Zn = 4:1:1), from site to site", "method": "Plane-wave PAW DFT in our DFT code, at the one k-point (¼, ¼, ¼) and at the film's own fixed lattice. r²SCAN found the structures, with the middle of a smooth cutoff at 330 eV in the searches and then at 540 eV. HSE06, DD-PBE0 and HISS are single points at those structures, at 510 eV. DD-PBE0 has 1/ε∞ = 0.257 of exact exchange, by the film's calculated ε∞, and HISS is a double range-separated hybrid. An even number of electrons was relaxed without spin, and then tested for a lower magnetic state in r²SCAN, but not in the hybrids. \"HSE06, relaxed\" is no single point, but has each structure converged again in HSE06. At each charge DFT relaxed starting structures about the site. Where a first round of those gave a form of the wanted sort, with an even number of electrons, a learned potential proposed more. The lowest form of that sort was taken, which needn't be the lowest in the cell. Where hops were searched, it then settled, step by step, into any lower minimum that it reaches with its charge kept, either over less than 0.2 eV or, if that minimum is no hop away, by a way no higher than its lowest hop. The film wasn't annealed about it. Only the ion F⁻ was searched, between the film's atoms or in the place of an O that it pushes out. The first starts lay within about 3.5 Å of the chosen O, and were followed wherever they relaxed to. A hop moves the defect by over 1.5 Å, or changes which anions are bonded to each other. It keeps its charge all the way, and in r²SCAN has a barrier back of at least 0.15 eV. Ways on which the charge leaves for a band weren't aimed at, and don't count. A move of under 2.5 Å counts only if the ion both loses a metal and gains one. Changing places with an O was hardly searched. A hop may only cross the void that it's in, and leaving that can take several times as much, so the lowest doesn't show how mobile it is. A hop's barrier is r²SCAN's highest saddle over the start, with no zero-point energy or correction for images. Where it has several, those within 0.1 eV of that one were tested too, and some lower ones, as where its prefactor is large. Its rate adds the waiting time over any of them that lengthens the wait by a quarter or more in some method. An untested one may still be the slowest. A rate is along that one way, and counts no time in any minimum but the start. A hop's end may fall further. A single hop may be undone, so these aren't the activation energies of diffusion. Climbing-image nudged elastic bands (NEBs) ran towards the likeliest neighbouring minima. A saddle was sought at each hump, and any that converged was relaxed down both sides, until saddles, or NEBs with no hump, joined the two ends, or a few rounds had run. The lowest hops found are given, with each sort of end in turn. Rates are from harmonic transition-state theory with quantum modes and no thermal expansion, times Skodje and Truhlar's tunnelling factor for a parabolic barrier. A prefactor is one saddle's rate divided by exp(−barrier/kT), so it includes the zero-point energy, which the barrier leaves out. Every method's rate has r²SCAN's prefactor, in which any other mode within 15 cm⁻¹ of zero counts as 15. The modes are the whole cell's, at the lower cutoff. Structures and charges are r²SCAN's. A way that was still unjoined after a few rounds of NEBs was dropped, unless those put it under every joined hop, in which case more were run. In, Ga and Zn count as bonded to O, F or N within 2.65, 2.35 and 2.5 Å, and to Cl within 0.35 more. Two anions are bonded within 2.1 Å, or 2.3 with Cl. A metal's count of O leaves out an added O₂. Its bond to O is broken or made if it passes that length by 0.15 Å on both sides.", "film's_making": "The film is modelled by 7 cubic, periodic and stoichiometric cells of 174 atoms, with no surface and no hydrogen of their own. A learned potential cooled each from a melt, at 10 K/ps from 1,900 to 700 K, at no pressure. 1 more of this film's cells was dropped for beginning to crystallise. r²SCAN relaxed the cells to zero pressure, though a cube keeps a shear stress of about 1 GPa, and aged them: it put a vacancy (neutral, and +2) or a proton at each O, or a hydride beside each metal atom, relaxed, undid that and relaxed again, and kept any form that was over 0.04 eV lower with no O–O or metal–metal bond. A wider search can still find lower ones. A sputtered or ALD film isn't made so, and its structure may differ.", "known_errors": "At 14 sites of seven such defects in two compositions, r²SCAN's search was repeated with about twice the starts and paths. Two, of F and Cl in an O's place, found lower starts and hadn't ended. Of the others' 14 lowest barriers, eight stayed within 0.05 eV, and six fell, by 3 to 23%, so a lower hop is often missed. Converged again in cells four times as large, in r²SCAN at the lower cutoff, 13 barriers moved by 0.06 eV (root mean square; 4% of their mean), and one of them by about 20%. Another, which moves 26 atoms, didn't converge there. At the same structures, 94 r²SCAN barriers, none of them O₂'s, differed in VASP by 0.05 eV (root mean square; 4% of their mean), and the oxide ion's by 9%. Against the RPA at the same structures, 131 barriers of F, Cl, N₂ and the oxide ion differed by 8% in r²SCAN, 4% in HSE06, 5% in DD-PBE0 and 14% in HISS (root mean squares, over their mean of 1.3 eV). These defects' prefactors weren't tested, and nor was the harmonic approximation.", "lab_check": "We know of no measured barrier or rate that is surely this defect's, so these values are unchecked.", "cell": {"atoms": "In48 Ga12 Zn12 O102", "side_Å": 13.23, "film's_density_g/cm³": 6.37}, "site": "cell 2, site 136, an O that was chosen at random, apart from its cell's others", "charges": [{"charge": "−1", "start": {"it_is": "a fluoride ion", "its_anions": [{"atom": "F", "its_metals_(and_how_many_O_each_has)": "In at 2.20 Å (5 O), In at 2.26 Å (5 O)", "Bader_charge_e": -0.81}]}, "search": "21 relaxations at neighbouring places, 28 NEBs and 25 saddles, some of which may be the same", "hops": [{"hop": "F moves to another place", "its_move_Å": 1.57, "its_metals": {"kept": "In", "lost": "In", "gained": "In2"}, "saddles_on_the_way": 2, "at_the_highest": "a rearrangement on the way", "film's_change": {"furthest_move": "O by 1.84 Å", "move_over_0.5_Å": "7 O, 1 F, 1 In and 1 Zn", "bonds_broken": "6 In–O", "bonds_made": "6 In–O, 1 Ga–O and 2 Zn–O"}, "saddle": {"its_unstable_mode_moves_most": "O", "its_anions": [{"atom": "F", "its_metals_(and_how_many_O_each_has)": "In at 2.20 Å (4 O), In at 2.23 Å (5 O)", "Bader_charge_e": -0.81}], "moving_O's_metals": "In at 2.09 Å (5 O), In at 2.13 Å (6 O), In at 2.13 Å (5 O)", "atoms_within_3.5_Å_of_the_moving_O_xyz": "O 0.00 0.00 0.00; In 0.86 -0.12 1.90; In -0.82 -0.81 -1.79; In -1.36 1.61 0.29; F 1.77 2.00 0.08; O -1.76 1.09 -1.74; O -0.65 1.62 2.28; O -2.53 -1.52 -0.44; O 2.41 -1.44 1.08; O 0.47 -2.51 -1.66; In 1.93 1.27 -1.99; O 0.50 0.32 -3.26", "imaginary_wavenumber_cm⁻¹": 58}, "end": {"it_is": "a fluoride ion", "its_anions": [{"atom": "F", "its_metals_(and_how_many_O_each_has)": "In at 2.29 Å (5 O), In at 2.34 Å (5 O), In at 2.54 Å (5 O)", "Bader_charge_e": -0.83}]}, "end_over_the_start_eV": {"r²SCAN": 0.22, "HSE06": 0.3, "DD-PBE0": 0.31, "HISS": 0.48, "HSE06, relaxed": 0.26}, "barrier_eV": {"r²SCAN": 0.43, "HSE06, relaxed": 0.44}, "barrier's_range_across_methods": {"eV": 0.07, "percent_of_their_mean": 15}, "zero-point_change_eV": -0.02, "other_saddles_that_slow_it": [{"over_r²SCAN's_highest_eV": {"r²SCAN": -0.01, "HSE06": 0.09, "DD-PBE0": 0.09, "HISS": 0.24}, "imaginary_wavenumber_cm⁻¹": 61, "zero-point_change_eV": -0.06, "prefactor_THz": {"100 °C": 85.0, "250 °C": 67.0, "400 °C": 61.0}}], "rates": {"100 °C": {"prefactor_THz": 4.3, "log10_of_the_rate_per_second": {"r²SCAN": 6.8, "HSE06": 6.4, "DD-PBE0": 6.3, "HISS": 4.0, "HSE06, relaxed": 6.4}, "range_in_decades": 2.9}, "250 °C": {"prefactor_THz": 4.1, "log10_of_the_rate_per_second": {"r²SCAN": 8.4, "HSE06": 8.2, "DD-PBE0": 8.1, "HISS": 6.7, "HSE06, relaxed": 8.2}, "range_in_decades": 1.8}, "400 °C": {"prefactor_THz": 4.0, "log10_of_the_rate_per_second": {"r²SCAN": 9.4, "HSE06": 9.2, "DD-PBE0": 9.1, "HISS": 8.2, "HSE06, relaxed": 9.2}, "range_in_decades": 1.2}}, "notes": ["Its rates count the other saddle given too, while the barrier and the prefactor beside them are those of r²SCAN's highest alone. A height over it is from single points at both saddles, as the search left them, with spin tested only at a narrow gap. Relaxed HSE06 takes HSE06's."]}, {"hop": "F moves to another place", "its_move_Å": 2.74, "its_metals": {"kept": "In", "lost": "In", "gained": "In"}, "saddles_on_the_way": 3, "film's_change": {"furthest_move": "F by 2.74 Å", "move_over_0.5_Å": "1 F, 6 O, 1 Zn and 1 In", "bonds_broken": "5 In–O", "bonds_made": "4 In–O, 1 Ga–O and 2 Zn–O"}, "saddle": {"its_unstable_mode_moves_most": "F", "its_anions": [{"atom": "F", "its_metals_(and_how_many_O_each_has)": "Zn at 2.04 Å (4 O), In at 2.08 Å (5 O)", "Bader_charge_e": -0.79}], "atoms_within_3.5_Å_of_the_moving_F_xyz": "F 0.00 0.00 0.00; Zn -1.08 -0.69 1.58; In 1.56 -1.38 -0.13; O -0.03 1.48 -2.03; O 0.14 0.37 2.66; O 0.34 -2.32 1.31; Ga -0.47 2.80 -0.90; O 1.29 -1.14 -2.45; In 1.39 1.83 2.04; O -2.65 0.62 1.46; O 3.01 -0.07 -0.96; O 0.33 3.12 0.70; In 1.84 0.96 -2.64; In -1.76 0.76 -2.82; O -2.56 -2.04 0.99; O -2.27 2.52 -0.72", "imaginary_wavenumber_cm⁻¹": 77}, "end": {"it_is": "a fluoride ion", "its_anions": [{"atom": "F", "its_metals_(and_how_many_O_each_has)": "In at 2.07 Å (5 O), In at 2.11 Å (5 O)", "Bader_charge_e": -0.8}]}, "end_over_the_start_eV": {"r²SCAN": 0.24, "HSE06": 0.1, "DD-PBE0": 0.1, "HISS": 0.02, "HSE06, relaxed": 0.09}, "barrier_eV": {"r²SCAN": 0.54, "HSE06": 0.37, "DD-PBE0": 0.36, "HISS": 0.27, "HSE06, relaxed": 0.36}, "barrier's_range_across_methods": {"eV": 0.27, "percent_of_their_mean": 71}, "zero-point_change_eV": 0.01, "other_saddles_that_slow_it": [{"over_r²SCAN's_highest_eV": {"r²SCAN": -0.35, "HSE06": -0.18, "DD-PBE0": -0.18, "HISS": -0.07}, "imaginary_wavenumber_cm⁻¹": 78, "zero-point_change_eV": -0.02, "prefactor_THz": {"100 °C": 18.0, "250 °C": 18.0, "400 °C": 18.0}}], "rates": {"100 °C": {"prefactor_THz": 13.0, "log10_of_the_rate_per_second": {"r²SCAN": 5.9, "HSE06": 8.2, "DD-PBE0": 8.2, "HISS": 9.5, "HSE06, relaxed": 8.3}, "range_in_decades": 3.6}, "250 °C": {"prefactor_THz": 16.0, "log10_of_the_rate_per_second": {"r²SCAN": 8.0, "HSE06": 9.7, "DD-PBE0": 9.7, "HISS": 10.5, "HSE06, relaxed": 9.7}, "range_in_decades": 2.5}, "400 °C": {"prefactor_THz": 17.0, "log10_of_the_rate_per_second": {"r²SCAN": 9.2, "HSE06": 10.5, "DD-PBE0": 10.5, "HISS": 11.1, "HSE06, relaxed": 10.5}, "range_in_decades": 1.9}}, "notes": ["Its rates count the other saddle given too, while the barrier and the prefactor beside them are those of r²SCAN's highest alone. A height over it is from single points at both saddles, as the search left them, with spin tested only at a narrow gap. Relaxed HSE06 takes HSE06's."]}], "barriers_of_the_other_hops_that_were_found,_in_r²SCAN_at_the_lower_cutoff_eV": [1.22, 1.77, 1.92]}], "note_on_the_runs": "A run of rough relaxations has up to four, with the time of all and the steps of the longest.", "run_times": ["rough r²SCAN relaxations of a search, in our DFT code, 6 runs (175 atoms): 219 to 1,318 s each on 4 vCPUs (Intel Xeon).", "rough r²SCAN bands, with their saddles and descents, in our DFT code, 28 runs (175 atoms): 237 to 12,041 s each on 4 vCPUs (AMD EPYC, AMD EPYC 9755, Intel Xeon).", "r²SCAN saddle search and single point, in our DFT code, 2 runs (175 atoms): 293 to 705 s each on 8 vCPUs (AMD EPYC, Intel Xeon).", "single points in HSE06, DD-PBE0, HISS, with the search for lower states, in our DFT code, 4 runs (175 atoms): 41 s each on one H100.", "HSE06 saddle search and single point, in our DFT code, 2 runs (175 atoms): 31 to 33 s each on one H100.", "r²SCAN relaxation and single point, in our DFT code, 2 runs (175 atoms): 247 to 290 s each on 8 vCPUs (AMD EPYC).", "HSE06 relaxation and single point, in our DFT code, 2 runs (175 atoms): 23 to 24 s each on one H100.", "the whole cell's rough r²SCAN force constants, by finite differences, in our DFT code, 6 runs (175 atoms): 219 to 272 s each on one H100.", "single points in r²SCAN, HSE06, DD-PBE0, HISS, with the search for lower states, in our DFT code, 5 runs (175 atoms): 45 to 58 s each on one H100."]}